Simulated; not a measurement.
{"material": "P4₂/mnm MoO₂(100) on R-3m CuInO₂(11-20)", "family": "metals on semiconductors and insulators", "design": {"substrate": "CuInO2", "film": "MoO2 P4_2/mnm", "fit": 1}, "method": "One abrupt interface between two stoichiometric slabs in vacuum, at 0 K, with the film strained to the substrate. Indices are on the axes of each space group's standard setting. Each crystal was relaxed beforehand in r²SCAN+rVV10 in VASP. The learned potential PET-MAD ranked its faces and endings, and with D3 chose the arrangement, and but for magnetic metals and some other magnets set the film's thinning and inner displacements and each slab's far face, which DFT holds as they are. r²SCAN+rVV10 in our DFT code (PAW, 480 eV, dipole correction) relaxed up to 6 Å on each side of the interface, and the same atoms of each slab alone, for up to three pairs of endings. The values are those of the pair with the highest work of separation less the cost of its two cuts, which is the potential's less what the bare slabs gain in DFT. Band edges are those of the unstrained bulk crystals in HSE06, plus any spin–orbit shift from r²SCAN in VASP, lined up by the atoms' potentials in each slab's middle, and followed to the interface along any field there.", "check_against_measurements": {"summary": "The barriers were compared with published measurements on 249 pairs, whatever face was measured and with a pair's two barriers related by its measured gap, and were 0.45 eV off for electrons and 0.53 for holes (root mean square), with the largest misses on wide gaps. Their differences between two substrates under one metal beat predicting none, though for electrons only narrowly without the gaps of over 5 eV, but those between two metals on one substrate didn't: they were 0.44 eV off against 0.38, though 70% of those measured at 0.2 eV or more had the right sign. The works were compared with those of 62 pairs, mostly from liquid drops on ceramics or glass and then raised by 28% (the median by which the solid metals' calculated surface energies exceed their liquids' measured surface tensions), and were 0.76 J/m² too high on average, most of all on nitrides, SiC and diamond, and their differences were worse than predicting none (1.04 against 0.54 J/m²). The dipole is unchecked. Where two metals' barriers were calculated to differ by 0.65 eV or more, the measured difference was typically a third of that, so a ranking of metals is the calculation's, and may not hold in real contacts. The 25 electron barriers that were calculated at 0.6 eV or less, with 1.5 eV or more for holes, were 0.5 eV too low on average. About a fifth of the library was added after this comparison: most of its magnets, ordered alloys and semimetals, every crystal of over 24 atoms, and those with Pr, Nd or a noble gas. Eleven electron barriers with those metals, seven of them Cr's, were then 0.77 eV off, or 0.43 without Cr on BN, which was 2.2 eV too low. Three more were stopped unfinished.", "properties": {"electron barrier": {"bar": "missed, with an error in a change of substrate of 0.63 eV, against a bar of 0.40 and 1.31 for predicting no change", "least_change_taken_as_resolved": "0.65 eV"}, "hole barrier": {"bar": "missed, with an error in a change of substrate of 0.80 eV, against a bar of 0.40 and 1.71 for predicting no change", "least_change_taken_as_resolved": "0.8 eV"}}, "failed": {"a barrier's change between two metals on one substrate": "an error of 0.44 eV, against a bar of 0.40 and 0.38 for predicting no change", "work of separation": "an error in a change of 1.04 J/m², against a bar of 0.45 and 0.54 for predicting no change"}}, "known_limit": "Against measurements of liquid metals on crystals with a gap, this method's works of separation did worse than predicting no change. They are those of ideal, clean faces, and can be many times the measured ones, above all on diamond, SiC and nitrides. Our DFT code often warns that a k-mesh, which is shifted off Γ, lacks the crystal's symmetry. For 107 bulk crystals with that warning, the HSE06 gaps were within 0.1 eV of VASP's. Its effect on the slabs is untested.", "warnings": ["MoO₂ is taken to have no magnetic order, and so has no spin here, whether or not r²SCAN would give it a moment.", "Nothing tests how far the two crystals would react in time, or whether this interface could be grown. Other faces, endings or oxygen contents can give very different values."], "substrate": {"formula": "CuInO2", "space_group": "R-3m", "lattice_lengths_A": [3.299, 3.299, 17.358], "face": "(11-20)", "cells_in_the_ending": 1, "outer_planes_before_relaxing": "CuInO₂, CuInO₂ at 1.6 Å", "on_the_relaxed_bare_face": "each element's outermost atom lies at a depth of 0.0 Å for O, 0.1 Å for In and 0.1 Å for Cu", "hse06_gap_eV": 1.69, "r2scan_rvv10_gap_without_spin_orbit_coupling_eV": 0.66, "spin_orbit_coupling_included": true, "bare_ionisation_energy_eV": 5.28, "bare_electron_affinity_eV": 3.59}, "film": {"formula": "MoO2", "space_group": "P4_2/mnm", "lattice_lengths_A": [4.912, 4.912, 2.706], "face": "(100)", "cells_in_the_ending": 1, "outer_planes_before_relaxing": "O, Mo at 1.1 Å, O at 2.1 Å, O at 2.5 Å", "on_the_relaxed_bare_face": "each element's outermost atom lies at a depth of 0.0 Å for O and 1.4 Å for Mo", "note": "The lattice lengths are the unstrained crystal's, and the bare levels the strained film's.", "bare_work_function_eV": 5.29}, "fit": "5 cells of MoO₂(100) on 2 of CuInO₂(11-20), with [011] along [1-100], in 66.1 Å² and 187 atoms; the film is strained by +4.5% and −4.7% in the plane and +0.6% along its normal", "values": {"electron_barrier_eV": 0.66, "hole_barrier_eV": 1.02, "work_of_separation_J_per_m2": 1.18, "shortest_distance_across_A": 2.01, "interface_dipole_eV": 1.04}, "standard_errors": {}, "definitions": {"electron_barrier_eV": "The substrate's conduction edge less the Fermi level.", "hole_barrier_eV": "The Fermi level less the substrate's valence edge.", "work_of_separation_J_per_m2": "The energy to part the interface into two relaxed slabs, with the film still strained.", "shortest_distance_across_A": "The shortest distance between an atom of the substrate and one of the film.", "interface_dipole_eV": "How far joining raises the film's levels against the substrate's, from where a common vacuum level puts them."}, "search": ["the learned potential PET-MAD, with D3's dispersion, relaxed 32 placings, and has a work of separation of 0.95 J/m² for this one", "CuInO₂ ends, before relaxing and in one cell of its face, in CuInO₂, CuInO₂ at 1.6 Å", "MoO₂ ends, before relaxing and in one cell of its face, in O, Mo at 1.1 Å, O at 2.1 Å, O at 2.5 Å"], "other_endings": [], "bonding": "shortest distance across 2.01 Å (Mo–O, the film's atom first); contacts within 1.17 times their covalent radii and 0.7 Å of both atoms' shortest: Mo–O 3.0 per nm² at 2.01–2.06 Å, O–In 4.5 per nm² at 2.16–2.35 Å, Mo–Cu 1.5 per nm² at 3.01 Å", "structure": {"cell_A": [[5.715, 0.0, 0.0], [-1.905, 11.572, 0.0], [0.0, 0.0, 48.0]], "symbols": "Cu In O O Cu In O O Cu In O O Cu In O O Cu In O O Cu In O O Cu In O O Cu In O O Cu In O O Cu In O O Cu In O O Cu In O O Cu In O O Cu In O O Cu In O O Cu In O O Cu In O O Cu In O O Cu In O O Cu In O O Cu In O O Cu In O O Cu In O O Cu In O O Cu In O O Cu In O O Cu In O O Cu In O O O Mo O O Mo O O Mo O O Mo O O Mo O O Mo O O Mo O O Mo O O Mo O O Mo O O Mo O O Mo O O Mo O O Mo O O Mo O O Mo O O Mo O O Mo O O Mo O O Mo O O Mo O O Mo O O Mo O O Mo O O Mo O", "substrate_atoms": 112, "positions_from_the_learned_potential_A": [[0.95, 11.56, 6.75], [0.95, 2.88, 6.72], [4.94, 3.95, 6.62], [2.68, 1.81, 6.63], [3.81, 11.57, 8.37], [3.81, 2.89, 8.15], [1.94, 3.97, 8.29], [-0.04, 1.8, 8.3], [0.96, 11.57, 9.86], [0.95, 2.89, 9.9], [4.76, 3.95, 9.87], [2.86, 1.83, 9.87], [5.71, 0.0, 11.52], [3.81, 2.89, 11.52], [1.9, 3.95, 11.52], [-0.0, 1.83, 11.52], [2.86, 0.0, 13.17], [0.95, 2.89, 13.17], [4.76, 3.95, 13.17], [2.86, 1.83, 13.17], [5.71, 0.0, 14.82], [3.81, 2.89, 14.82], [1.9, 3.95, 14.82], [-0.0, 1.83, 14.82], [2.86, 0.0, 16.47], [0.95, 2.89, 16.47], [4.76, 3.95, 16.47], [2.86, 1.83, 16.47], [5.71, 0.0, 18.12], [3.81, 2.89, 18.12], [1.9, 3.95, 18.12], [-0.0, 1.83, 18.12], [2.86, 0.0, 19.77], [0.95, 2.89, 19.77], [4.76, 3.95, 19.77], [2.86, 1.83, 19.77], [5.71, 0.0, 21.42], [3.81, 2.89, 21.42], [1.9, 3.95, 21.42], [-0.0, 1.83, 21.42], [2.86, 0.0, 23.07], [0.95, 2.89, 23.07], [4.76, 3.95, 23.07], [2.86, 1.83, 23.07], [3.77, 11.51, 24.71], [3.82, 2.84, 24.73], [1.89, 3.88, 24.78], [-0.02, 1.77, 24.58], [0.98, 11.47, 26.34], [0.94, 2.68, 26.37], [4.8, 3.84, 26.4], [2.82, 1.74, 26.34], [-1.78, 11.22, 27.96], [3.96, 2.6, 28.04], [2.02, 3.61, 28.38], [5.4, 1.28, 27.31], [4.76, 5.77, 6.75], [2.86, 8.67, 6.72], [1.13, 9.74, 6.62], [-1.13, 7.6, 6.63], [1.9, 5.78, 8.37], [0.0, 8.67, 8.15], [3.85, 9.76, 8.29], [1.87, 7.59, 8.3], [-0.95, 5.78, 9.86], [2.86, 8.68, 9.9], [0.95, 9.74, 9.87], [-0.95, 7.61, 9.87], [1.9, 5.79, 11.52], [-0.0, 8.68, 11.52], [3.81, 9.74, 11.52], [1.9, 7.62, 11.52], [4.76, 5.79, 13.17], [2.86, 8.68, 13.17], [0.95, 9.74, 13.17], [-0.95, 7.62, 13.17], [1.9, 5.79, 14.82], [-0.0, 8.68, 14.82], [3.81, 9.74, 14.82], [1.9, 7.62, 14.82], [4.76, 5.79, 16.47], [2.86, 8.68, 16.47], [0.95, 9.74, 16.47], [-0.95, 7.62, 16.47], [1.9, 5.79, 18.12], [-0.0, 8.68, 18.12], [3.81, 9.74, 18.12], [1.9, 7.62, 18.12], [4.76, 5.79, 19.77], [2.86, 8.68, 19.77], [0.95, 9.74, 19.77], [-0.95, 7.62, 19.77], [1.9, 5.79, 21.42], [-0.0, 8.68, 21.42], [3.81, 9.74, 21.42], [1.9, 7.62, 21.42], [4.76, 5.79, 23.07], [2.86, 8.68, 23.07], [0.95, 9.74, 23.07], [-0.95, 7.62, 23.07], [1.88, 5.71, 24.7], [0.01, 8.66, 24.7], [3.79, 9.68, 24.79], [1.89, 7.54, 24.59], [4.75, 5.66, 26.27], [2.84, 8.45, 26.35], [1.01, 9.62, 26.37], [-0.98, 7.51, 26.27], [1.96, 5.34, 27.8], [0.15, 8.33, 27.95], [-1.45, 9.51, 28.55], [1.72, 7.08, 27.47], [2.92, 9.66, 41.38], [3.48, 8.36, 40.08], [0.2, 11.22, 39.26], [-1.07, 8.96, 38.76], [-0.93, 10.68, 37.65], [0.75, 10.1, 36.68], [3.61, 10.08, 36.27], [3.47, 8.37, 35.22], [0.32, 11.25, 34.2], [-1.07, 8.91, 33.78], [-0.78, 10.56, 32.83], [0.82, 10.09, 31.63], [3.7, 10.15, 31.29], [3.38, 8.58, 30.18], [2.94, 0.48, 29.13], [3.3, 0.4, 41.38], [1.96, 10.68, 40.08], [0.58, 1.96, 39.26], [3.12, 11.28, 38.76], [5.17, 1.43, 37.65], [1.13, 0.84, 36.68], [3.99, 0.82, 36.27], [1.95, 10.68, 35.22], [0.61, 2.02, 34.27], [3.23, 11.29, 33.76], [5.08, 1.55, 32.82], [1.1, 0.81, 32.01], [3.98, 0.83, 31.4], [2.07, 10.69, 30.34], [0.39, 1.74, 29.67], [1.77, 2.72, 41.38], [2.34, 1.42, 40.08], [4.77, 4.28, 39.26], [3.5, 2.02, 38.76], [3.64, 3.74, 37.65], [-0.39, 3.16, 36.68], [2.47, 3.14, 36.27], [2.33, 1.42, 35.22], [4.86, 4.32, 34.23], [3.44, 2.05, 33.82], [3.8, 3.67, 32.78], [-0.19, 3.18, 31.8], [2.68, 3.13, 31.19], [2.09, 1.42, 30.56], [4.97, 4.2, 29.34], [0.25, 5.03, 41.38], [0.82, 3.73, 40.08], [3.25, 6.59, 39.26], [1.98, 4.34, 38.76], [2.12, 6.05, 37.65], [3.8, 5.47, 36.68], [0.94, 5.45, 36.27], [0.81, 3.74, 35.22], [3.27, 6.66, 34.15], [2.01, 4.36, 33.66], [2.05, 6.14, 32.74], [3.69, 5.45, 31.73], [0.92, 5.44, 31.02], [0.97, 3.5, 30.17], [4.15, 6.94, 29.03], [4.44, 7.34, 41.38], [-0.71, 6.05, 40.08], [1.72, 8.9, 39.26], [0.45, 6.65, 38.76], [0.6, 8.37, 37.65], [2.27, 7.79, 36.68], [-0.58, 7.77, 36.27], [-0.72, 6.05, 35.22], [1.8, 8.98, 34.17], [0.41, 6.62, 33.74], [0.6, 8.35, 32.67], [2.27, 7.78, 31.58], [-0.63, 7.75, 31.18], [-0.85, 5.91, 30.38], [1.69, 9.13, 29.22]], "relaxed_positions_A": [[0.95, 11.56, 6.75], [0.95, 2.88, 6.72], [4.94, 3.95, 6.62], [2.68, 1.81, 6.63], [3.81, 11.57, 8.37], [3.81, 2.89, 8.15], [1.94, 3.97, 8.29], [-0.04, 1.8, 8.3], [0.96, 11.57, 9.86], [0.95, 2.89, 9.9], [4.76, 3.95, 9.87], [2.86, 1.83, 9.87], [5.71, 0.0, 11.52], [3.81, 2.89, 11.52], [1.9, 3.95, 11.52], [0.0, 1.83, 11.52], [2.86, 0.0, 13.17], [0.95, 2.89, 13.17], [4.76, 3.95, 13.17], [2.86, 1.83, 13.17], [5.71, 0.0, 14.82], [3.81, 2.89, 14.82], [1.9, 3.95, 14.82], [0.0, 1.83, 14.82], [2.86, 0.0, 16.47], [0.95, 2.89, 16.47], [4.76, 3.95, 16.47], [2.86, 1.83, 16.47], [5.71, 0.0, 18.12], [3.81, 2.89, 18.12], [1.9, 3.95, 18.12], [0.0, 1.83, 18.12], [2.86, 0.0, 19.77], [0.95, 2.89, 19.77], [4.76, 3.95, 19.77], [2.86, 1.83, 19.77], [5.71, 0.0, 21.42], [3.81, 2.89, 21.42], [1.9, 3.95, 21.42], [0.0, 1.83, 21.42], [2.86, 0.0, 23.07], [0.95, 2.89, 23.07], [4.76, 3.95, 23.07], [2.86, 1.83, 23.07], [3.75, 11.5, 24.7], [3.82, 2.85, 24.72], [1.89, 3.86, 24.8], [-0.02, 1.76, 24.6], [1.02, 11.45, 26.3], [0.95, 2.63, 26.37], [4.82, 3.82, 26.43], [2.85, 1.72, 26.33], [-1.69, 11.27, 28.16], [3.96, 2.59, 28.03], [2.0, 3.59, 28.33], [5.43, 1.26, 27.4], [4.76, 5.77, 6.75], [2.86, 8.67, 6.72], [1.13, 9.74, 6.62], [-1.13, 7.6, 6.63], [1.9, 5.78, 8.37], [0.0, 8.67, 8.15], [3.85, 9.76, 8.29], [1.87, 7.59, 8.3], [-0.95, 5.78, 9.86], [2.86, 8.68, 9.9], [0.95, 9.74, 9.87], [-0.95, 7.61, 9.87], [1.9, 5.79, 11.52], [0.0, 8.68, 11.52], [3.81, 9.74, 11.52], [1.9, 7.62, 11.52], [4.76, 5.79, 13.17], [2.86, 8.68, 13.17], [0.95, 9.74, 13.17], [-0.95, 7.62, 13.17], [1.9, 5.79, 14.82], [0.0, 8.68, 14.82], [3.81, 9.74, 14.82], [1.9, 7.62, 14.82], [4.76, 5.79, 16.47], [2.86, 8.68, 16.47], [0.95, 9.74, 16.47], [-0.95, 7.62, 16.47], [1.9, 5.79, 18.12], [0.0, 8.68, 18.12], [3.81, 9.74, 18.12], [1.9, 7.62, 18.12], [4.76, 5.79, 19.77], [2.86, 8.68, 19.77], [0.95, 9.74, 19.77], [-0.95, 7.62, 19.77], [1.9, 5.79, 21.42], [0.0, 8.68, 21.42], [3.81, 9.74, 21.42], [1.9, 7.62, 21.42], [4.76, 5.79, 23.07], [2.86, 8.68, 23.07], [0.95, 9.74, 23.07], [-0.95, 7.62, 23.07], [1.85, 5.68, 24.68], [0.01, 8.66, 24.7], [3.78, 9.66, 24.8], [1.87, 7.52, 24.58], [4.8, 5.66, 26.33], [2.84, 8.37, 26.3], [1.04, 9.61, 26.37], [-0.94, 7.53, 26.31], [1.95, 5.35, 27.85], [0.2, 8.39, 27.97], [-1.29, 9.61, 28.79], [1.77, 7.1, 27.56], [2.91, 9.7, 41.43], [3.48, 8.4, 40.13], [0.19, 11.26, 39.32], [-1.08, 9.01, 38.81], [-0.93, 10.72, 37.7], [0.74, 10.14, 36.73], [3.6, 10.12, 36.32], [3.47, 8.41, 35.27], [0.3, 11.28, 34.27], [-1.06, 8.94, 33.84], [-0.79, 10.6, 32.87], [0.8, 10.18, 31.66], [3.64, 10.16, 31.42], [3.44, 8.61, 30.24], [2.87, 0.56, 29.17], [3.29, 0.44, 41.43], [1.95, 10.72, 40.13], [0.57, 2.0, 39.32], [3.11, 11.32, 38.81], [5.16, 1.47, 37.7], [1.12, 0.89, 36.73], [3.98, 0.87, 36.32], [1.94, 10.72, 35.27], [0.6, 2.07, 34.32], [3.21, 11.35, 33.81], [5.08, 1.62, 32.84], [1.1, 0.84, 32.03], [4.0, 0.88, 31.39], [2.09, 10.7, 30.38], [0.37, 1.86, 29.75], [1.77, 2.76, 41.43], [2.33, 1.46, 40.13], [4.76, 4.32, 39.32], [3.49, 2.06, 38.81], [3.64, 3.78, 37.7], [-0.4, 3.2, 36.73], [2.46, 3.18, 36.32], [2.32, 1.47, 35.27], [4.85, 4.36, 34.29], [3.44, 2.08, 33.85], [3.81, 3.7, 32.81], [-0.18, 3.26, 31.87], [2.72, 3.21, 31.19], [2.14, 1.48, 30.62], [4.91, 4.25, 29.39], [0.24, 5.07, 41.43], [0.81, 3.78, 40.13], [3.24, 6.63, 39.32], [1.97, 4.38, 38.81], [2.11, 6.1, 37.7], [3.79, 5.52, 36.73], [0.94, 5.5, 36.32], [0.8, 3.78, 35.27], [3.25, 6.71, 34.21], [1.98, 4.4, 33.71], [2.05, 6.18, 32.78], [3.69, 5.52, 31.76], [0.89, 5.49, 31.04], [1.0, 3.56, 30.14], [4.32, 7.02, 29.02], [4.43, 7.39, 41.43], [-0.71, 6.09, 40.13], [1.72, 8.95, 39.32], [0.44, 6.69, 38.81], [0.59, 8.41, 37.7], [2.27, 7.83, 36.73], [-0.59, 7.81, 36.32], [-0.72, 6.09, 35.27], [1.79, 9.03, 34.19], [0.41, 6.68, 33.79], [0.6, 8.37, 32.71], [2.28, 7.8, 31.62], [-0.58, 7.82, 31.21], [-0.88, 5.93, 30.37], [1.79, 9.19, 29.2]], "largest_force_eV_per_A": 0.055}, "run_times": ["structure search with the learned potential PET-MAD and D3 (187 atoms): 478 s on 16 vCPUs (AMD EPYC).", "r²SCAN+rVV10 potentials and edges of a bulk crystal in our DFT code (4 atoms): 5 s on 16 vCPUs (AMD EPYC).", "HSE06 band edges of a bulk crystal in our DFT code (4 atoms): 9 s on 16 vCPUs (AMD EPYC).", "r²SCAN+rVV10 relaxation of a slab in our DFT code, 4 runs (75 to 187 atoms): 93 to 1,309 s each on 16 vCPUs (AMD EPYC).", "r²SCAN+rVV10 single point of a slab in our DFT code (187 atoms): 503 s on 60 vCPUs (Intel Xeon).", "r²SCAN+rVV10 single point of a slab in our DFT code, 2 runs (75 to 112 atoms): 81 to 124 s each on 16 vCPUs (AMD EPYC, Intel Xeon)."]}